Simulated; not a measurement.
{"property": "ideal tensile strength", "host": "Ru", "host_structure": "hcp", "load": "tension along [0 0 0 1]", "guest": "Ta on 1 of 16 Ru sites", "cell": "Ru15Ta", "series": ["The ideal strength of hcp Ru in tension along [0 0 0 1], with a guest on 1 of 16 Ru sites", "The ideal strength of hcp Ru in tension along [0 0 0 1], by its share of Ta on Ru sites"], "definition": "The crystal is stretched along [0 0 0 1], which is z, with its atoms and the other five stresses relaxed. The x axis is along [2 -1 -1 0]. The guests form an ordered, neutral superlattice, whether or not so much would dissolve. Its planes of guests can set the peak, so a random solution's strength may be quite different. The ideal strength is the first peak of the true stress against the engineering strain, along a path that keeps the cell's periodicity and the symmetry that the load leaves. It is an upper bound for a crystal with no defects, and real ones usually fail far below it.", "method": "r²SCAN, PBEsol and RPBE each relaxed the crystal and followed its own path, in VASP 6.6.1 (a patched build), in a cell of 16 atoms with 486 k-points and Methfessel–Paxton smearing of 0.2 eV. All values are from plane waves to 600 eV and the PAW datasets Ru_sv_GW and Ta_sv_GW. Stresses were corrected for the basis's Pulay stress. An optimiser of ours relaxed whatever the load's symmetry leaves free, until what was left should change the stress by about 1% or 0.02 GPa, though a point, even the peak, can be some 6% high where the crystal is about to give way. The highest point was then nudged, within that symmetry, and relaxed again more tightly. A fall of under 2% or 0.12 GPa isn't counted as a peak. The peak is the highest calculated point, so its strain can be off by half a step, and its stress can be about 2% low. The runs had no spin. With no load, the cell was also relaxed from a shake, which found nothing over 0.015 eV lower. The pure host that it's compared with was followed in the same supercell, with only the symmetry of the guest's site, so that it too can give way by a soft phonon that those allow. The pure host's path, on its own usual k-mesh, was tested near its highest stress, and further back if it was unstable there. The test took the phonons by finite displacements (Phonopy), at the 18 wavevectors of a supercell of 36 atoms with 216 k-points, and long waves in every direction from the elastic constants under that stress. It misses instabilities at other wavevectors, and any that has healed by that strain. Wavevectors are in the conventional cell's reciprocal vectors. There is no spin–orbit coupling, zero-point motion or temperature.", "known_errors": "Values of this sort haven't been checked against measurements. In a sample of cases, a finer k-mesh with less smearing moved most peaks by under 1%, but several metals' by up to 7%. Where a curve pauses, the mesh can also decide whether that pause counts as the first peak, and so change the value severalfold. Single points in a second code, our DFT code, on the same structures gave most peak stresses within 2%, and all over 1 GPa within 6%. A metal's first slope is less certain than its peak. In tests of a metal with a guest, the finer mesh moved changes from the pure host of under 20% by up to 2 percentage points, so a smaller change means little.", "doubts": ["Some of these results are doubtful; see the notes after them."], "peak_stress_GPa": {"r2SCAN": 40.5, "PBEsol": 42.2, "RPBE": 35.8}, "agreement": "The methods span 6.4 GPa, or 16% of their mean size.", "strain_at_the_peak_percent": {"r2SCAN": 11.2, "PBEsol": 11.2, "RPBE": 11.2}, "how_the_path_ends": {"r2SCAN, PBEsol and RPBE": "The stress passes through a smooth peak."}, "earlier_instability": "Whether a distortion that the path forbids sets in earlier wasn't tested. In r²SCAN, in the pure host, the path becomes unstable at about 7.2% strain and 34.7 GPa, which is 65% of its highest stress of 53.2 in its own cell, by a soft phonon at q = (0, 0.333, 0). So the guest's cell may not reach its peak either.", "pure_host_peak_stress_on_the_same_k_points_GPa": {"r2SCAN": 45.5, "PBEsol": 47.7, "RPBE": 39.8}, "change_from_the_pure_host_percent": {"r2SCAN": -11.0, "PBEsol": -11.4, "RPBE": -10.1}, "agreement_on_the_change": "The methods agree on the sign. They span 1.3 percentage points, or 12% of their mean size.", "unstrained_crystal": {"space_group": "P-6m2 (187)", "conventional_cell_to_which_the_indices_refer_as_a_mean_over_the_supercell": {"r2SCAN": {"a_ang": 2.717, "c_ang": 4.298, "gamma": 120.0}, "PBEsol": {"a_ang": 2.704, "c_ang": 4.284, "gamma": 120.0}, "RPBE": {"a_ang": 2.748, "c_ang": 4.349, "gamma": 120.0}}, "volume_that_the_guest_adds_good_to_about_1_r2SCAN_ang3": 3.9, "structure_r2SCAN": {"cell_ang": [[5.433, 0.0, 0.0], [-2.717, 4.705, 0.0], [0.0, 0.0, 8.597]], "atoms_ang": ["Ru 1.376 0.774 3.265", "Ru 0.000 1.568 5.373", "Ru 1.376 0.774 7.482", "Ru -1.374 3.912 1.075", "Ru 0.000 3.158 3.265", "Ru -1.391 3.903 5.373", "Ru 0.000 3.158 7.482", "Ru 2.717 1.587 1.075", "Ru 4.057 0.774 3.265", "Ru 2.717 1.606 5.373", "Ru 4.057 0.774 7.482", "Ru 1.374 3.912 1.075", "Ru 2.717 3.137 3.212", "Ru 1.391 3.903 5.373", "Ru 2.717 3.137 7.535", "Ta 0.000 1.568 1.075"]}}, "path_r2SCAN": {"columns": ["strain_percent", "stress_GPa", "energy_meV_per_atom", "volume_change_percent", "strain_along_x_percent", "strain_along_y_percent", "the_Ru–Ru_bond_that_stretches_most_ang"], "rows": ["0.0 | 0.0 | 0.0 | 0.0 | 0.0 | 0.0 | 2.649", "1.0 | 5.49 | 2.3 | 0.5 | -0.2 | -0.2 | 2.665", "2.5 | 13.1 | 14.1 | 1.4 | -0.6 | -0.6 | 2.69", "5.0 | 24.2 | 53.6 | 2.9 | -1.0 | -1.0 | 2.735", "7.5 | 33.4 | 113.9 | 4.5 | -1.4 | -1.4 | 2.782", "8.8 | 37.0 | 150.4 | 5.3 | -1.6 | -1.6 | 2.816", "10.0 | 39.7 | 190.2 | 6.0 | -1.8 | -1.8 | 2.853", "11.2 | 40.5 | 231.0 | 6.7 | -2.0 | -2.0 | 2.935", "12.5 | 39.7 | 272.8 | 7.3 | -2.3 | -2.3 | 3.015", "15.0 | 37.9 | 351.6 | 8.6 | -2.8 | -2.8 | 3.14"]}, "path_PBEsol_strain_percent_and_stress_GPa": "0.0 0.01; 1.0 5.64; 2.5 13.4; 5.0 24.8; 7.5 34.3; 10.0 41.1; 11.2 42.2; 12.5 41.7; 15.0 40.5", "path_RPBE_strain_percent_and_stress_GPa": "0.0 -0.01; 1.0 4.85; 2.5 11.6; 5.0 21.4; 7.5 29.6; 8.8 32.7; 10.0 35.1; 11.2 35.8; 12.5 35.1; 15.0 34.3", "at_the_highest_stress_r2SCAN": {"space_group": "P-6m2 (187)", "stresses_xx_yy_zz_yz_xz_xy_GPa_tension_positive": [-0.04, -0.04, 40.5, 0.0, 0.0, 0.0], "bonds_in_the_cell_with_their_lengths_unstrained_and_here_ang": ["6 Ru–Ru: 2.65 to 2.94", "12 Ru–Ru: 2.69 to 2.95", "6 Ru–Ta: 2.71 to 2.96", "12 Ru–Ru: 2.63 to 2.73", "12 Ru–Ru: 2.64 to 2.74", "3 Ru–Ru: 2.65 to 2.63", "3 Ru–Ru: 2.68 to 2.65", "4 more sets", "6 Ru–Ta: 2.72 to 2.66", "3 Ru–Ru: 2.75 to 2.67", "3 Ru–Ru: 2.78 to 2.69"], "structure": {"cell_ang": [[5.322, 0.0, 0.0], [-2.661, 4.609, 0.0], [0.0, 0.0, 9.562]], "atoms_ang": ["Ru 1.345 0.760 3.718", "Ru 0.000 1.536 5.977", "Ru 1.345 0.760 8.235", "Ru -1.336 3.838 1.195", "Ru 0.000 3.090 3.718", "Ru -1.347 3.832 5.977", "Ru 0.000 3.090 8.235", "Ru 2.661 1.542 1.195", "Ru 3.977 0.760 3.718", "Ru 2.661 1.555 5.977", "Ru 3.977 0.760 8.235", "Ru 1.336 3.838 1.195", "Ru 2.661 3.073 3.464", "Ru 1.347 3.832 5.977", "Ru 2.661 3.073 8.489", "Ta 0.000 1.536 1.195"]}}, "notes_on_the_results": {"doubts": ["At the highest stress, r²SCAN has a state with moments of up to 0.21 μB that is 0.3 meV an atom lower. On the same structure its stress is about 39.6 GPa, against 40.5 without spin."]}, "run_times": ["r²SCAN relaxation of the crystal, in VASP, 2 runs (2 atoms): 38 to 491 s each on 16 vCPUs (AMD EPYC).", "r²SCAN relaxations of the crystal with its guest, in VASP (16 atoms): 3,643 s on 32 vCPUs (Intel Xeon).", "r²SCAN relaxations along the path, in VASP, 11 runs (16 atoms): 1,238 to 2,370 s each on 32 vCPUs (AMD EPYC, Intel Xeon).", "r²SCAN relaxations along the path, in VASP (2 atoms): 994 s on 16 vCPUs (AMD EPYC).", "r²SCAN phonons and stiffness of the unstrained crystal, in VASP (36 atoms): 9,406 s on 32 vCPUs (AMD EPYC).", "r²SCAN phonons and stiffness of the strained crystal, in VASP, 4 runs (36 atoms): 5,567 to 13,178 s each on 32 vCPUs (AMD EPYC, Intel Xeon).", "r²SCAN relaxation of the crystal, in VASP (16 atoms): 401 s on 32 vCPUs (Intel Xeon).", "r²SCAN single point at the peak, and a trial of moments, in VASP (16 atoms): 871 s on 32 vCPUs (Intel Xeon).", "PBEsol relaxation of the crystal, in VASP, 2 runs (16 atoms): 425 to 732 s each on 32 vCPUs (AMD EPYC).", "PBEsol relaxations along the path, in VASP, 8 runs (16 atoms): 685 to 1,646 s each on 32 vCPUs (AMD EPYC, Intel Xeon).", "RPBE relaxation of the crystal, in VASP, 2 runs (16 atoms): 313 to 584 s each on 32 vCPUs (AMD EPYC).", "RPBE relaxations along the path, in VASP, 8 runs (16 atoms): 1,304 to 1,871 s each on 32 vCPUs (AMD EPYC, Intel Xeon)."]}